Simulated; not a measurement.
{"formula": "Ti5VMn6", "space_group": "Immm", "property": "magnetic ground state among collinear orders", "method": {"name": "r²SCAN", "program": "dft", "known_error": "On metals of V to Ni other than oxides and halides in our tests, it told rightly whether a magnet has a net moment or is an antiferromagnet in 82 of 96, made strong magnets' net moments 14% too large on average, and gave moments to 13 of 22 that have no magnetic order. Its competing phases and elements may have used any of our builds. Put on one zero, their energies agreed within 0.13 meV per atom in nine of ten, but about one magnetic run in fifty ended in another state."}, "notes": ["The moments are spins alone, and a site's is that within a sphere whose radius is about 0.4 of its atom's shortest bond.", "A label such as Ti1 counts that element's sites, in the structure's order.", "Moments that are too large can reverse the polarisation's sign, as they do in iron.", "In our tests r²SCAN made most magnetic metals' net moments too large, a few by over half. A weak moment can be several times too large, and even a large one may not be real."], "caution": "Some of these results are doubtful; see the notes after them.", "structure": {"cell": {"a": 4.24, "b": 6.05, "c": 12.826}, "sites": [["Ti", "2a", 0, 0, 0], ["Ti", "4i", 0, 0, 0.3293], ["Ti", "4j", 0.5, 0, 0.1676], ["V", "2d", 0.5, 0, 0.5], ["Mn", "4h", 0, 0.241, 0.5], ["Mn", "8l", 0, 0.2534, 0.163]], "relaxed_in": "r²SCAN", "starting_structure": "a guess, made by putting other elements into another crystal's structure, and relaxing or resizing it with learned potentials"}, "values": {"magnetic_order": "ferrimagnetic", "kind_of_order_is_decided_in_this_method": true, "net_moment_μB_per_formula_unit": 4.88, "magnetisation_T": 0.35, "site_moments_μB": {"Ti1": -0.86, "Ti2": -0.82, "Ti3": -0.85, "V": -1.78, "Mn1": 2.5, "Mn2": 1.99}, "spin_polarisation_at_fermi_level_percent": -68, "list_of_orders": [{"order": "the ground state's order (spins opposed in all of the Mn2–V pairs at 2.57 Å and none of the Mn2–Mn2 pairs at 3.06 Å)", "energy_meV_per_magnetic_atom": 0}, {"order": "spins opposed in all of the Mn2–V pairs at 2.57 Å and 2/3 of the Mn2–Mn2 pairs at 3.06 Å", "energy_meV_per_magnetic_atom": 45}, {"order": "no moments", "energy_meV_per_magnetic_atom": 207}]}, "ground_state": {"method": "r²SCAN", "program": "dft", "energy_above_hull_meV_per_atom": 6}, "notes_on_the_results": {"notes": ["By their coarse meshes of k-points, the list's energies can be several meV off.", "The polarisation is averaged over about 0.1 eV, and is negative since it favours the minority spin.", "Spins are opposed in all of the Mn2–V pairs at 2.57 Å and in all of the Mn1–V pairs at 2.57 Å.", "This is the lowest state found from 64 collinear starts. The list's distances and energies, per V or Mn atom, are from rougher runs with fewer k-points, on the structure relaxed from parallel spins. Some spins of a parallel start turned over by themselves, so there is no relaxed parallel state to compare with.", "By our own fit to the orders' energies, the couplings compete. So a non-collinear order, which this search leaves out, may be lower."]}}